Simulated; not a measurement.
{"series": "Adsorption of the hydrides of group 15 on Si₀.₅Ge₀.₅(100), with OH on each dimer's Si and H on its Ge, on alternate sides of the row", "what_changes": "the element", "about": "These values are gathered from the members' own records, and the series may have further members that aren't given here. A pair of members is compared in the methods that have both. The methods disagree on it if two put it in opposite orders, each by more than any stated margin, and it's otherwise too close to tell if one is within that margin. Signs are counted likewise. A percentage is null where the mean size is within the margin. Agreement between methods doesn't show that they're right.", "quantities": [{"quantity": "adsorption energy, in eV", "methods_and_checks": ["Plane-wave PAW DFT, with one adsorbate in a periodic slab's cell. A learned potential proposed the poses, r²SCAN+rVV10 relaxed the best, and the other functionals took its lowest structure, which they relaxed again on metals and left as it was elsewhere, so another form may be lower in them. Each value is for the lowest structure found in which the adsorbate stays whole, counted from the clean slab and the free adsorbate, and is negative for binding. A member that reacted in every start, or in effect in its lowest structure, is missing. Reactions weren't searched for and no barrier was calculated, so a member with no remark on a lower product may be only metastable too. Members can also differ in their cell, as each one's coverage shows, and unlike surfaces in their slab's thickness and in how fully they're ended."], "members": [{"member": "NH3", "note": "0.8 per nm²; hydrogen-bonded; its class is unchecked against measurements", "r²SCAN+rVV10": -0.7, "rev-vdW-DF2": -0.69, "RPBE-D3": -0.64, "HSE06-D3": -0.7, "ωB97M-V": -0.63}, {"member": "PH3", "note": "0.8 per nm²; no bond to the surface; its class is unchecked against measurements", "r²SCAN+rVV10": -0.33, "rev-vdW-DF2": -0.32, "RPBE-D3": -0.31, "HSE06-D3": -0.4, "ωB97M-V": -0.32}, {"member": "AsH3", "note": "0.8 per nm²; no bond to the surface; its class is unchecked against measurements", "r²SCAN+rVV10": -0.27, "rev-vdW-DF2": -0.25, "RPBE-D3": -0.26, "HSE06-D3": -0.36, "ωB97M-V": -0.3}], "agreement": {"margin": 0.05, "all methods": {"on_each_member's_sign": {"agree": 3, "disagree": 0}, "on_each_pair's_order": {"agree": 2, "disagree": 0, "too_close_to_tell": 1}}, "rev-vdW-DF2 against r²SCAN+rVV10": {"on_each_member's_sign": {"agree": 3, "disagree": 0}, "on_each_pair's_order": {"agree": 3, "disagree": 0}, "mean_difference": 0.0133, "mean_absolute_difference_as_percent_of_the_mean_size": 3.1, "mean_absolute_difference_in_changes_between_members_as_percent_of_their_mean_size": 2.3}, "RPBE-D3 against r²SCAN+rVV10": {"on_each_member's_sign": {"agree": 3, "disagree": 0}, "on_each_pair's_order": {"agree": 2, "disagree": 0, "too_close_to_tell": 1}, "mean_difference": 0.03, "mean_absolute_difference_as_percent_of_the_mean_size": 6.9, "mean_absolute_difference_in_changes_between_members_as_percent_of_their_mean_size": 11.6}, "HSE06-D3 against r²SCAN+rVV10": {"on_each_member's_sign": {"agree": 3, "disagree": 0}, "on_each_pair's_order": {"agree": 2, "disagree": 0, "too_close_to_tell": 1}, "mean_difference": -0.0533, "mean_absolute_difference_as_percent_of_the_mean_size": 12.3, "mean_absolute_difference_in_changes_between_members_as_percent_of_their_mean_size": 20.9}, "ωB97M-V against r²SCAN+rVV10": {"on_each_member's_sign": {"agree": 3, "disagree": 0}, "on_each_pair's_order": {"agree": 2, "disagree": 0, "too_close_to_tell": 1}, "mean_difference": 0.0167, "mean_absolute_difference_as_percent_of_the_mean_size": 8.5, "mean_absolute_difference_in_changes_between_members_as_percent_of_their_mean_size": 23.3}}}]}